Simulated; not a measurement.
{"property": "local vibrational modes of a defect", "host": "hexagonal La₂O₃", "formula": "La2O3", "defect": "Al on a site of La paired with N on a site of O", "symbol": "Al_La–N_O", "charge": "+2", "space_group_of_the_host": "P-3m1", "series": ["Local modes of N on a site of O paired with another defect, in hexagonal La₂O₃", "Local modes of Al_La–N_O in hexagonal La₂O₃, by charge", "Local modes of Al_La–N_O(+2) across hosts"], "method": "Every value is calculated by DFT, and not measured, in the plane-wave PAW program VASP 6.6.1, and is in the meta-GGA r²SCAN unless it's under another method's name. The cell has 70 sites, on the lattice of r²SCAN in our DFT code, with one mean-value k-point, a cutoff of 500 eV and the PAW files Al, La_GW, N_GW_new and O_GW_new. Its charge has a uniform background, and its forces no correction for that. Each run began with a rough one in PBEsol, from neutral atoms, whose mismatch in charge can set off a BRMIX warning there. The form and spin that it starts from were the lowest at this charge in HSE06, in a search of many sites, shapes and spins in our DFT code, on an earlier build, in which this charge is stable for some Fermi levels. That leaves out states whose carrier spreads into the host's bands. Such a search misses a lower form in about 4% of cases. r²SCAN relaxed that start, and moved each light atom (N#2 and Al#1) by ±0.02 Å along three axes. The other force constants began as the perfect supercell's in r²SCAN, with guessed springs for new bonds. Those that a local mode needs were then calculated, by further moves along it, until at least 95% of it lay along calculated moves. That analysis is by our own code. To compare methods, the screened hybrid HSE06 and the GGAs PBEsol and RPBE were each set to relax the defect in that cell, and to move it there along the highest of those modes, up to three (only the highest of a degenerate set), allowing for a small change in their shape. All keep that one lattice. Each method's own would change its values. There is no dispersion term, spin–orbit coupling, temperature or zero-point expansion of the lattice.", "lab_check": "For modes of heavier atoms, r²SCAN passed a check against 45 measured lines in semiconductors, with none in an oxide. It found no mode for one. Its harmonic values of the rest were 2.0% off on average and 9% at worst, and its changes between defects in one host were 8% off, with the right sign in 269 of the 270 that were over 3%. HSE06 was about 2% off, and PBEsol and RPBE 3 to 4% too low. Over both H and heavier atoms, 45 isotope shifts were 4.6% off. Most of the measured lines were read in abstracts, reviews and tables, and no mode in a gap of the host's bands was among them.", "known_error": "In 95 defects in oxides, nitrides and other crystals with wide gaps, a cell of about twice this size changed local modes by 0.5% on average and 2.6% at most, but for one that relaxed otherwise. A 2×2×2 k-mesh changed those of about 120 defects by 0.2% on average and 3% at most. Harder PAW files at 950 eV changed 115 defects' modes by 0.5% on average and 7% at most. Moving every atom changed three defects' by at most 0.2%. A mode near a band's edge can count as local in one cell and not in another, and one can be missed if it's weakly localised, above all in a gap, or if it lies mostly on a displaced neighbour. Under 1,000 cm⁻¹ HSE06's values, which come from its forces, are now and then rough. ", "definitions": "A local mode here lies outside the perfect crystal's phonon bands (over 1% above their top, or in a gap and 2.5% clear of them), and has at least 30% of its kinetic energy on the light atoms and their neighbours. The defect's other atoms may have modes of their own, which are given apart, and only where they were calculated and lie over 2% above the bands. The point group is that of the atoms within about 3 Å of the defect, to 0.05 Å. Modes that it makes degenerate are given as one, at their mean, since the cell's shape and its k-points can split them, and can lower the point group too. Wavenumbers are harmonic unless they're called anharmonic, and are for each element's commonest isotope. Whether a mode shows in infrared absorption or Raman scattering isn't calculated. A light atom's force constants and own wavenumbers are with every other atom held, along its three principal axes, and aren't lines of a spectrum. Its quartiles are those of the wavenumbers among which its kinetic energy along that axis is shared once all atoms move. Inside the host's bands these are rough, since they rest mostly on the perfect crystal's force constants, and are no sharp lines. A small v is a vacancy.", "structure_in_r²SCAN": {"shape": "One Al lies 0.66 Å from a 7-fold site of La, with 3 O at 1.78 to 1.79 Å and 1 N at 1.93 Å. One N lies between the sites, with 1 O at 1.38 Å, 1 Al at 1.93 Å and 2 La at 2.66 to 2.83 Å. A 4-fold site of O is empty, 2.56 Å from the Al and 1.61 Å from the N. Those two atoms are 1.93 Å apart.", "point_group": "C1", "atoms_Å": {"Al#1": "0.000 0.000 0.000", "N#2": "-1.101 1.207 1.030", "O#3": "-0.413 2.080 1.852", "O#4": "1.533 0.901 0.018", "O#5": "-0.224 -1.764 0.101", "O#6": "-0.449 0.215 -1.719", "La#7": "-2.333 3.532 0.652", "La#8": "-2.352 1.115 3.565"}, "largest_force_left_eV/Å": 0.007}, "electrons_in_r²SCAN": {"net_spin_μB": 1, "moments_in_the_atoms'_spheres_μB": {"N#2": 0.49, "O#3": 0.21}, "least_gap_within_one_spin_at_the_k_point_eV": 1.63, "energies_of_other_net_spins_above_it_unrelaxed_eV": {"3 μB": 3.94}}, "top_of_the_host's_phonon_bands_in_r²SCAN": "552 cm⁻¹, from the force constants of a perfect cell of 120 sites. Those lack the long-range field of the longest longitudinal optical waves, which may lie higher, or in a gap. Without that field a gap among the optical bands can also close, and a mode in it then isn't listed.", "local_modes": [{"r²SCAN_wavenumber_cm⁻¹": 1031, "degeneracy": 1, "lies": "87% above the host's phonon bands", "motion": "It mainly stretches O#3–N#2.", "shares_of_its_kinetic_energy": {"N#2": 0.54, "O#3": 0.45}, "moves_for_a_longest_of_1": {"Al#1": "-0.06 0.04 0.03", "N#2": "-0.37 -0.68 -0.63", "O#3": "0.43 0.54 0.50"}, "changes_of_bonds_with_those_moves": {"N#2–O#3": 1.84, "Al#1–N#2": -0.63, "N#2–La#7": 0.34, "N#2–La#8": 0.38}, "direction_of_N#2's_move": "51° from the c axis", "isotopes_in_r²SCAN": [{"change": "¹⁵N in place of ¹⁴N at N#2", "wavenumber_cm⁻¹": 1012, "shift_cm⁻¹": -18.8}, {"change": "¹⁸O in place of ¹⁶O at O#3", "wavenumber_cm⁻¹": 1005, "shift_cm⁻¹": -25.9}], "by_method_cm⁻¹": {"r²SCAN": 1031, "HSE06": 1119, "PBEsol": 1048, "RPBE": 1005}, "methods'_range_as_%_of_their_mean": 10.9}, {"r²SCAN_wavenumber_cm⁻¹": 725, "degeneracy": 1, "lies": "31% above the host's phonon bands", "shares_of_its_kinetic_energy": {"Al#1": 0.44, "O#4": 0.28, "O#5": 0.23}, "moves_for_a_longest_of_1": {"Al#1": "-0.48 -0.83 -0.09", "N#2": "-0.18 0.11 0.08", "O#3": "0.05 0.04 0.03", "O#4": "0.89 0.45 0.04", "O#5": "0.11 0.89 -0.09", "O#6": "0.03 -0.01 0.10"}, "changes_of_bonds_with_those_moves": {"Al#1–N#2": 0.51, "N#2–La#7": -0.17, "N#2–La#8": -0.15, "Al#1–O#4": 1.83, "Al#1–O#5": -1.78, "Al#1–O#6": -0.22}, "direction_of_Al#1's_move": "84° from the c axis", "by_method_cm⁻¹": {"r²SCAN": 725, "HSE06": 719, "PBEsol": 687, "RPBE": 699}, "methods'_range_as_%_of_their_mean": 5.4}, {"r²SCAN_wavenumber_cm⁻¹": 693, "degeneracy": 1, "lies": "26% above the host's phonon bands", "motion": "It mainly stretches O#6–Al#1.", "shares_of_its_kinetic_energy": {"O#6": 0.54, "O#4": 0.17, "Al#1": 0.16, "O#5": 0.1}, "moves_for_a_longest_of_1": {"Al#1": "-0.11 0.05 0.41", "N#2": "0.06 0.00 0.00", "O#4": "0.51 0.21 0.04", "O#5": "-0.01 -0.42 0.06", "O#6": "-0.34 0.17 -0.92"}, "changes_of_bonds_with_those_moves": {"Al#1–N#2": -0.34, "Al#1–O#4": 0.61, "Al#1–O#5": 0.43, "Al#1–O#6": 1.35}, "isotopes_in_r²SCAN": [{"change": "¹⁸O in place of ¹⁶O at O#6", "wavenumber_cm⁻¹": 675, "shift_cm⁻¹": -17.6}], "by_method_cm⁻¹": {"r²SCAN": 693, "HSE06": 695, "PBEsol": 663, "RPBE": 668}, "methods'_range_as_%_of_their_mean": 4.7}, {"r²SCAN_wavenumber_cm⁻¹": 648, "degeneracy": 1, "lies": "17% above the host's phonon bands", "shares_of_its_kinetic_energy": {"Al#1": 0.3, "O#5": 0.24, "O#4": 0.22, "O#6": 0.15}, "moves_for_a_longest_of_1": {"Al#1": "0.60 -0.46 0.43", "N#2": "-0.26 0.11 0.01", "O#3": "0.08 0.03 0.06", "O#4": "-0.92 -0.30 -0.08", "O#5": "0.00 0.99 -0.13", "O#6": "-0.33 0.17 -0.69"}, "changes_of_bonds_with_those_moves": {"N#2–O#3": 0.14, "Al#1–N#2": 0.61, "N#2–La#7": -0.21, "N#2–La#8": -0.11, "Al#1–O#4": -1.23, "Al#1–O#5": -1.39, "Al#1–O#6": 1.39}, "direction_of_Al#1's_move": "60° from the c axis"}, {"r²SCAN_wavenumber_cm⁻¹": 606, "degeneracy": 1, "lies": "10% above the host's phonon bands", "motion": "It's shared by Al#1 and N#2.", "shares_of_its_kinetic_energy": {"N#2": 0.56, "Al#1": 0.22, "O#5": 0.09, "O#3": 0.04, "O#4": 0.02}, "moves_for_a_longest_of_1": {"Al#1": "0.32 -0.12 -0.29", "N#2": "-0.85 0.43 0.28", "O#3": "0.19 0.09 0.13", "O#4": "0.16 0.09 0.06", "O#5": "-0.10 -0.35 0.11", "O#6": "-0.12 0.07 -0.05"}, "changes_of_bonds_with_those_moves": {"N#2–O#3": 0.21, "Al#1–N#2": 1.32, "N#2–La#7": -0.74, "N#2–La#8": -0.62, "Al#1–O#5": 0.3, "Al#1–O#6": -0.1}, "direction_of_N#2's_move": "74° from the c axis", "isotopes_in_r²SCAN": [{"change": "¹⁵N in place of ¹⁴N at N#2", "wavenumber_cm⁻¹": 595, "shift_cm⁻¹": -11.1}, {"change": "¹⁸O in place of ¹⁶O at O#5", "wavenumber_cm⁻¹": 602, "shift_cm⁻¹": -4.2}]}], "light_atoms_in_r²SCAN": [{"atom": "N#2", "neighbours_Å": {"O#3": 1.382, "Al#1": 1.932, "La#7": 2.658, "La#8": 2.828}, "principal_axes": [{"axis": "-0.27 -0.71 -0.64", "force_constant_eV/Å²": 31.2, "own_wavenumber_cm⁻¹": 779, "quartiles_cm⁻¹": [180, 1030, 1030]}, {"axis": "-0.96 0.27 0.11", "force_constant_eV/Å²": 13.7, "own_wavenumber_cm⁻¹": 516, "quartiles_cm⁻¹": [370, 610, 610]}, {"axis": "-0.10 -0.65 0.76", "force_constant_eV/Å²": 3.25, "own_wavenumber_cm⁻¹": 251, "quartiles_cm⁻¹": [190, 240, 270]}]}, {"atom": "Al#1", "neighbours_Å": {"O#4": 1.778, "O#5": 1.781, "O#6": 1.79, "N#2": 1.932}, "principal_axes": [{"axis": "0.42 0.88 0.21", "force_constant_eV/Å²": 29.5, "own_wavenumber_cm⁻¹": 545, "quartiles_cm⁻¹": [290, 480, 730]}, {"axis": "0.51 -0.04 -0.86", "force_constant_eV/Å²": 22.4, "own_wavenumber_cm⁻¹": 476, "quartiles_cm⁻¹": [270, 420, 610]}, {"axis": "0.75 -0.46 0.47", "force_constant_eV/Å²": 19.3, "own_wavenumber_cm⁻¹": 441, "quartiles_cm⁻¹": [250, 320, 650]}]}], "bonds_by_method_Å": {"N#2–O#3": {"r²SCAN": 1.382, "HSE06": 1.361, "PBEsol": 1.371, "RPBE": 1.39}, "mean from Al#1 to O#4, O#5 and O#6": {"r²SCAN": 1.783, "HSE06": 1.783, "PBEsol": 1.8, "RPBE": 1.798}}, "host_crystal": {"primitive_cell_Å": ["3.9352 0.0000 0.0000", "-1.9676 3.4080 0.0000", "0.0000 0.0000 6.1270"], "supercell_matrices": {"70 sites": [[2, -1, 0], [-1, -3, -1], [1, 3, -1]]}}, "run_times": ["r²SCAN relaxation, force constants and local modes, in VASP, in the small cell (70 atoms): 13,195 s on 16 vCPUs (Intel Xeon).", "HSE06 relaxation and displacements, in VASP, in the small cell (70 atoms): 19,856 s on 32 vCPUs (AMD EPYC).", "PBEsol relaxation and displacements, in VASP, in the small cell (70 atoms): 4,602 s on 16 vCPUs (AMD EPYC).", "RPBE relaxation and displacements, in VASP, in the small cell (70 atoms): 3,170 s on 16 vCPUs (AMD EPYC).", "r²SCAN single point at another spin, in VASP, in the small cell (70 atoms): 536 s on 16 vCPUs (AMD EPYC)."]}